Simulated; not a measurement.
{"formula": "MgAu11", "space_group": "Cmmm", "property": "Bader charges", "method": {"name": "r²SCAN, with Bader's analysis of the density", "program": "our DFT code", "known_error": "In our tests on over 100 crystals, our DFT code's and VASP's mean charges of an element differed by 0.01 e in the median, and by about 0.3 e at most, in perchlorates, where our DFT code's match a calculation with all the electrons."}, "notes": ["Sites are numbered by element in the order of the structure's list, and are given only where an element's atoms differ by 0.05 e or more.", "A Bader charge is not an oxidation state: in a salt it's usually smaller, and in an alloy it also counts how the atoms share the space.", "Our own script averages the atoms' charges, and gives any maximum of the density on a bond between two like atoms of a non-metal or metalloid to those atoms.", "Electrons between the atoms, as in an electride, count as an atom's unless the density has a maximum there.", "The values leave out spin–orbit coupling."], "structure": {"cell": {"a": 4.064, "b": 12.45, "c": 8.277}, "sites": [["Mg", "2a", 0, 0, 0], ["Au", "2d", 0, 0, 0.5], ["Au", "4i", 0, 0.3369, 0], ["Au", "4j", 0, 0.3342, 0.5], ["Au", "4l", 0, 0.5, 0.2445], ["Au", "8n", 0, 0.1658, 0.248]], "relaxed_in": "r²SCAN", "starting_structure": "a guess, made by putting other elements into another crystal's structure, and relaxing or resizing it with learned potentials"}, "values": {"mean_charges_e": {"Mg": 1.66, "Au": -0.15}, "charges_of_unlike_sites_e": {"Au1": -0.02, "Au2": -0.27, "Au3": -0.02, "Au4": -0.26, "Au5": -0.13}, "mean_basin_volumes_Å3": {"Mg": 5.5, "Au": 18.5}}, "ground_state": {"method": "r²SCAN", "program": "our DFT code", "energy_above_hull_meV_per_atom": 3, "magnetic_order": "none"}, "run_times": {"this_property": ["Our DFT code, r²SCAN single point with Bader charges (12 atoms, 384 k-points): 42 s on 4 vCPUs (AMD EPYC)."]}}